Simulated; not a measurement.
{"property": "how strain changes a point defect's energies", "host": "monoclinic ZrO2", "formula": "ZrO2", "defect": "Cl on a site of O paired with Y on a site of Zr", "symbol": "Cl_O–Y_Zr", "method": "Plane-wave PAW DFT, in a supercell of 144 sites with one k-point away from Γ, Gaussian smearing of 0.01 eV and no symmetry, at 0 K and without vibrations, dispersion or spin–orbit coupling. Each charge starts from its own lowest site, structure and spin, which a search of many sites, rebonded shapes and random moves had found in r²SCAN and HSE06, without strain and with an older build. HSE06 relaxed the atoms to 0.005 eV/Å without strain, and to 0.01 at each strain of the series. DD-r²SCAN and r²SCAN each moved the atoms again, without strain. Each method has its own lattice and elastic constants, and its cutoff's middle is 510 eV in HSE06, 570 eV in DD-r²SCAN and 570 eV in r²SCAN. DD-r²SCAN is a dielectric-dependent global hybrid on r²SCAN, whose 20.6% of exact exchange is the inverse of r²SCAN's optical permittivity. Each relaxed cell was searched for lower electronic states, with an open shell's net spin held. A strained one starts from the unstrained structure and magnetic order, so another form may come lower under strain. Dipoles come from the stress less the perfect supercell's, averaged over the defect's own symmetry. Charged formation energies have Kumagai and Oba's correction, with r²SCAN's static permittivity and its slope in the strain. Their dipoles take the band edge's own slope, in place of the program's estimated offset.", "known_error": "Against measurements, and as a share of their mean size, HSE06 missed the volumes of 12 dopants in Si, Ge, GaAs and diamond by 20% on average, the pressure shifts of 16 levels in Si, Ge, GaAs and InP by 19%, and the traceless dipoles of 6 defects in Si and diamond by 26%, with every clear sign right. Most of those levels' shifts are largely the band's own. No other host was checked, and so no oxide or nitride.", "definitions": "Strain and stress are positive in tension. The conventional cell's a lies along x and its b in the plane of x and y, and tensors are listed as xx, yy, zz, yz, xz and xy. The elastic dipole is minus the formation energy's slope in the strain, with the atoms' chemical potentials fixed. The relaxation volume is that energy's slope in the pressure, where 1 Å³ is 6.24 meV/GPa. It's the crystal's change of volume at a fixed number of sites. An atom's listed neighbours are only its nearest, and may leave out bonds that are over about a tenth longer. A charged defect's values depend on where its electrons go, and have the Fermi level tied to the valence band's top unless they name the conduction band. Where a strain splits either edge, dipoles and slopes take its mean, while the series takes the highest valence state and the lowest conduction one. Under biaxial strain the crystal is a film on the named plane with a free face, and under uniaxial stress a bar along the named direction with free sides, both by linear elasticity. The values hold only for the printed form and its copies under the host's symmetry. Any form on an unlike site or along an unlike bond wasn't strained, though it can lie close in energy and have slopes of the other sign.", "notes": ["By the search it can also take the charge +2 and +4, at which it wasn't strained.", "All the methods share a supercell and k-point that needn't have the host's symmetry. Where an unpaired electron has nearly equal orbitals to choose from, that can pick one or turn the dipole.", "In HSE06 the charge -1 has a carrier that is only weakly bound, and spreads over many atoms. Its dipole's shape and axis may follow the supercell and its k-point, so those, its slopes and its series away from pure pressure are unreliable in every method."], "host_crystal": {"space_group": "P2_1/c", "a_b_c_Å": {"HSE06": [5.15, 5.197, 5.323], "DD-r²SCAN": [5.135, 5.199, 5.305], "r²SCAN": [5.153, 5.225, 5.33]}, "β_in_HSE06_degrees": 99.6, "volume_per_atom_Å3": {"HSE06": 11.71, "DD-r²SCAN": 11.65, "r²SCAN": 11.8}, "bulk_modulus_GPa": {"HSE06": 203, "DD-r²SCAN": 185, "r²SCAN": 176}, "elastic_constants_in_HSE06_GPa": {"C11": 344, "C12": 177, "C13": 107, "C15": 45, "C22": 393, "C23": 170, "C25": -6, "C33": 293, "C35": 1, "C44": 87, "C46": -10, "C55": 92, "C66": 130}, "band_gap_eV": {"HSE06": 5.3, "DD-r²SCAN": 6.02, "r²SCAN": 4.15}, "gap_under_pressure_meV_per_GPa": {"HSE06": -3.6, "DD-r²SCAN": 1.9, "r²SCAN": 0.8}, "dipole_to_add_per_unit_charge_for_the_conduction_band_in_HSE06_eV": [0.1, 3.7, -3.5, 0.0, -2.1, 0.0]}, "states": [{"charge": 0, "net_spin_μB": 0, "structure_in_HSE06": {"point_group_within_0.1_Å": "1", "in_words": "One Y has 6 O at 2.16 to 2.35 Å and 1 Cl at 2.66 Å, and lies on a site of Zr, which in the perfect crystal has 7 neighbours at a mean 2.15 Å. One Cl has 2 Zr at 2.43 to 2.45 Å, 3 O at 2.61 to 2.73 Å, 1 Y at 2.66 Å and 2 O at 2.88 to 2.89 Å, and lies 0.76 Å from a site of O, which in the perfect crystal has 3 neighbours at a mean 2.08 Å. The host's other largest moves are O by 0.38 Å, Zr by 0.36 Å and Zr by 0.34 Å.", "nearest_atoms_Å": ["Y 0.26 -0.18 1.30", "Cl -0.28 0.20 -1.28", "O -0.96 1.49 1.93", "O 0.99 -1.66 2.73", "O -1.64 -1.20 0.84", "O 1.43 0.98 2.92", "O 1.43 -1.73 0.01", "O 1.84 1.14 0.17", "Zr 0.90 2.32 -1.50", "Zr -2.54 -0.68 -0.98", "O -1.20 -2.21 -1.64", "O 0.12 1.65 -3.51"]}, "Bader_charges_and_volumes_in_HSE06": "Y +2.25 e and 11.8 Å³; Cl -0.71 e and 19.0 Å³; the perfect host's O -1.36 e and 12.7 Å³; the perfect host's Zr +2.73 e and 9.8 Å³", "elastic_dipole_eV": {"HSE06": [16.7, 25.5, 5.8, -2.1, 2.5, 7.9], "DD-r²SCAN": [16.0, 25.3, 4.3, -2.0, 3.0, 8.0], "r²SCAN": [15.4, 24.0, 4.3, -1.8, 2.9, 7.7]}, "relaxation_volume_Å3": {"HSE06": 9.7, "DD-r²SCAN": 7.4, "r²SCAN": 7.8}, "slopes_of_the_formation_energy": {"meV_per_%_of_biaxial_strain": {"(0 0 1)": {"HSE06": -356, "DD-r²SCAN": -359, "r²SCAN": -340}}, "meV_per_%_of_strain_under_uniaxial_stress": {"[1 0 0]": {"HSE06": -44, "DD-r²SCAN": -30, "r²SCAN": -33}}}}, {"charge": -1, "net_spin_μB": 1, "structure_in_HSE06": {"point_group_within_0.04_Å": "1", "in_words": "One Y has 6 O at 2.16 to 2.34 Å and 1 Cl at 2.67 Å, and lies on a site of Zr, which in the perfect crystal has 7 neighbours at a mean 2.15 Å. One Cl has 2 Zr at 2.44 to 2.46 Å, 6 O at 2.60 to 2.94 Å and 1 Y at 2.67 Å, and lies 0.77 Å from a site of O, which in the perfect crystal has 3 neighbours at a mean 2.08 Å. The host's other largest moves are Zr by 0.42 Å, O by 0.38 Å, O by 0.36 Å and Zr by 0.31 Å. The largest moments, in μB, are 0.41 on Zr.", "nearest_atoms_Å": ["Y 0.27 -0.17 1.30", "Cl -0.29 0.20 -1.28", "O -0.94 1.50 1.94", "O 1.01 -1.65 2.73", "O -1.62 -1.23 0.86", "O 1.45 0.98 2.93", "O 1.45 -1.72 0.01", "O 1.85 1.14 0.18", "Zr 0.91 2.31 -1.49", "Zr -2.53 -0.74 -0.94", "O -1.12 -2.23 -1.66", "O 0.14 1.65 -3.50", "O -2.91 0.92 -2.40", "O -4.09 -1.70 0.13"]}, "Bader_charges_and_volumes_in_HSE06": "Y +2.24 e and 11.8 Å³; Cl -0.72 e and 19.1 Å³", "elastic_dipole_eV": {"HSE06": [20.1, 25.6, 6.7, -1.8, 0.3, 5.0], "DD-r²SCAN": [20.3, 25.3, 7.1, -1.6, 0.5, 4.9], "r²SCAN": [19.3, 24.2, 6.3, -1.5, 0.7, 5.2]}, "relaxation_volume_Å3": {"HSE06": 11.4, "DD-r²SCAN": 11.1, "r²SCAN": 10.9}, "relaxation_volume_with_the_Fermi_level_at_the_conduction_band_Å3": {"HSE06": 12.0, "DD-r²SCAN": 10.8, "r²SCAN": 10.8}, "slopes_of_the_formation_energy": {"meV_per_%_of_biaxial_strain": {"(0 0 1)": {"HSE06": -392, "DD-r²SCAN": -382, "r²SCAN": -368}}, "meV_per_%_of_strain_under_uniaxial_stress": {"[1 0 0]": {"HSE06": -88, "DD-r²SCAN": -87, "r²SCAN": -83}}}}], "levels": [{"transition": "(0/-1)", "above_the_valence_band_eV": {"HSE06": 4.97, "DD-r²SCAN": 5.41, "r²SCAN": 4.14}, "growth_of_its_distance_from_the_valence_band_meV_per_GPa": {"HSE06": 11, "DD-r²SCAN": 23, "r²SCAN": 19}, "growth_of_its_distance_from_the_conduction_band_meV_per_GPa": {"HSE06": -14, "DD-r²SCAN": -21, "r²SCAN": -19}}], "agreement_of_the_methods": "Each of the defect's volumes and slopes has 3 methods. Of the 9 that aren't close to zero, they agree on every sign, and their range is a median 10% of the largest size. They agree on the order of the charges' volumes.", "series_in_HSE06": {"hydrostatic_pressure": {"volume_change_%": [-1.5, 0.0, 1.5], "pressure_GPa": [2.91, 0.0, -3.05], "band_gap_eV": [5.294, 5.296, 5.311], "charge_0": {"change_in_formation_energy_meV": [166, 0, -202], "mean_distance_from_Y_to_its_6_nearest_O_Å": [2.243, 2.256, 2.27], "mean_distance_from_Cl_to_its_2_nearest_Zr_Å": [2.435, 2.439, 2.441]}, "charge_-1": {"change_in_formation_energy_meV": [211, 0, -228], "mean_distance_from_Y_to_its_6_nearest_O_Å": [2.244, 2.257, 2.271], "mean_distance_from_Cl_to_its_2_nearest_Zr_Å": [2.443, 2.448, 2.451]}, "(0/-1)_above_the_valence_band_eV": [5.014, 4.969, 4.943]}, "biaxial_strain_on_(0 0 1)": {"strain_%": [-2.0, -1.0, 0.0, 1.0, 2.0], "stress_GPa": [-8.19, -4.09, 0.0, 3.97, 7.74], "volume_change_per_unit_strain": 1.05, "band_gap_eV": [5.553, 5.396, 5.296, 5.226, 5.17], "rise_of_the_valence_top_beyond_its_mean_slope_meV": [-42, -12, 0, -10, -36], "charge_0": {"change_in_formation_energy_meV": [782, 370, 0, -346, -676], "mean_distance_from_Y_to_its_6_nearest_O_Å": [2.236, 2.245, 2.256, 2.267, 2.279], "mean_distance_from_Cl_to_its_2_nearest_Zr_Å": [2.398, 2.418, 2.439, 2.459, 2.481]}, "charge_-1": {"change_in_formation_energy_meV": [884, 415, 0, -377, -727], "mean_distance_from_Y_to_its_6_nearest_O_Å": [2.237, 2.247, 2.257, 2.268, 2.28], "mean_distance_from_Cl_to_its_2_nearest_Zr_Å": [2.409, 2.429, 2.448, 2.466, 2.486]}, "(0/-1)_above_the_valence_band_eV": [5.071, 5.014, 4.969, 4.938, 4.918]}, "uniaxial_stress_along_[1 0 0]": {"strain_%": [-1.0, 0.0, 1.0], "stress_GPa": [-2.3, 0.0, 2.43], "volume_change_per_unit_strain": 0.47, "band_gap_eV": [5.296, 5.296, 5.285], "charge_0": {"change_in_formation_energy_meV": [38, 0, -50], "mean_distance_from_Y_to_its_6_nearest_O_Å": [2.252, 2.256, 2.26], "mean_distance_from_Cl_to_its_2_nearest_Zr_Å": [2.436, 2.439, 2.442]}, "charge_-1": {"change_in_formation_energy_meV": [84, 0, -93], "mean_distance_from_Y_to_its_6_nearest_O_Å": [2.253, 2.257, 2.261], "mean_distance_from_Cl_to_its_2_nearest_Zr_Å": [2.445, 2.448, 2.45]}, "(0/-1)_above_the_valence_band_eV": [5.014, 4.969, 4.926]}}, "run_times": ["HSE06 relaxation and search for lower states of the perfect supercell, in the DFT code (144 atoms): 37 s on one H200.", "HSE06 relaxation and search for lower states, in the DFT code, 2 runs (144 atoms): 33 to 42 s each on one H100.", "HSE06 relaxations and searches for lower states under strain of the perfect supercell, in the DFT code, 2 runs (144 atoms): 54 to 107 s each on one H100.", "HSE06 relaxations and searches for lower states under strain of the perfect supercell, in the DFT code (144 atoms): 51 s on one H200.", "HSE06 relaxations and searches for lower states under strain, in the DFT code, 2 runs (144 atoms): 213 to 274 s each on one H100.", "DD-r²SCAN relaxation and search for lower states of the perfect supercell, in the DFT code (144 atoms): 49 s on one H200.", "DD-r²SCAN relaxation and search for lower states, in the DFT code, 2 runs (144 atoms): 45 to 56 s each on one H100.", "r²SCAN relaxation and search for lower states of the perfect supercell, in the DFT code (144 atoms): 147 s on 8 vCPUs (AMD EPYC).", "r²SCAN relaxation and search for lower states, in the DFT code, 2 runs (144 atoms): 380 to 396 s each on 8 vCPUs (AMD EPYC 9755)."]}